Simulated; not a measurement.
{"material": "Fm-3m ThP(100) on Pnma LaYO₃(100)", "family": "metals on semiconductors and insulators", "design": {"substrate": "LaYO3", "film": "ThP", "fit": 1}, "method": "One abrupt interface between two stoichiometric slabs in vacuum, at 0 K, with the film strained to the substrate. Indices are on the axes of each space group's standard setting. Each crystal was relaxed beforehand in r²SCAN+rVV10 in VASP. The learned potential PET-MAD ranked its faces and endings, and with D3 chose the arrangement, and but for magnetic metals and some other magnets set the film's thinning and inner displacements and each slab's far face, which DFT holds as they are. r²SCAN+rVV10 in our DFT code (PAW, 480 eV, dipole correction) relaxed up to 6 Å on each side of the interface, and the same atoms of each slab alone, for up to three pairs of endings. The values are those of the pair with the highest work of separation less the cost of its two cuts, which is the potential's less what the bare slabs gain in DFT. Band edges are those of the unstrained bulk crystals in HSE06, plus any spin–orbit shift from r²SCAN in VASP, lined up by the atoms' potentials in each slab's middle, and followed to the interface along any field there.", "check_against_measurements": {"summary": "The barriers were compared with published measurements on 249 pairs, whatever face was measured and with a pair's two barriers related by its measured gap, and were 0.45 eV off for electrons and 0.53 for holes (root mean square), with the largest misses on wide gaps. Their differences between two substrates under one metal beat predicting none, though for electrons only narrowly without the gaps of over 5 eV, but those between two metals on one substrate didn't: they were 0.44 eV off against 0.38, though 70% of those measured at 0.2 eV or more had the right sign. The works were compared with those of 62 pairs, mostly from liquid drops on ceramics or glass and then raised by 28% (the median by which the solid metals' calculated surface energies exceed their liquids' measured surface tensions), and were 0.76 J/m² too high on average, most of all on nitrides, SiC and diamond, and their differences were worse than predicting none (1.04 against 0.54 J/m²). The dipole is unchecked. Where two metals' barriers were calculated to differ by 0.65 eV or more, the measured difference was typically a third of that, so a ranking of metals is the calculation's, and may not hold in real contacts. The 25 electron barriers that were calculated at 0.6 eV or less, with 1.5 eV or more for holes, were 0.5 eV too low on average. About a fifth of the library was added after this comparison: most of its magnets, ordered alloys and semimetals, every crystal of over 24 atoms, and those with Pr, Nd or a noble gas. Eleven electron barriers with those metals, seven of them Cr's, were then 0.77 eV off, or 0.43 without Cr on BN, which was 2.2 eV too low. Three more were stopped unfinished.", "properties": {"electron barrier": {"bar": "missed, with an error in a change of substrate of 0.63 eV, against a bar of 0.40 and 1.31 for predicting no change", "least_change_taken_as_resolved": "0.65 eV"}, "hole barrier": {"bar": "missed, with an error in a change of substrate of 0.80 eV, against a bar of 0.40 and 1.71 for predicting no change", "least_change_taken_as_resolved": "0.8 eV"}}, "failed": {"a barrier's change between two metals on one substrate": "an error of 0.44 eV, against a bar of 0.40 and 0.38 for predicting no change", "work of separation": "an error in a change of 1.04 J/m², against a bar of 0.45 and 0.54 for predicting no change"}}, "known_limit": "Against measurements of liquid metals on crystals with a gap, this method's works of separation did worse than predicting no change. They are those of ideal, clean faces, and can be many times the measured ones, above all on diamond, SiC and nitrides.", "warnings": ["Nothing tests how far the two crystals would react in time, or whether this interface could be grown. Other faces, endings or oxygen contents can give very different values."], "caution": "Some of these results are doubtful; see the notes after them.", "substrate": {"formula": "LaYO3", "space_group": "Pnma", "lattice_lengths_A": [6.075, 8.487, 5.868], "face": "(100)", "cells_in_the_ending": 1, "outer_planes_before_relaxing": "O₂, LaO at 0.8 Å, Y₂ at 1.2 Å, LaO at 1.5 Å", "on_the_relaxed_bare_face": "each element's outermost atom lies at a depth of 0.0 Å for O, 0.6 Å for La and 0.8 Å for Y", "hse06_gap_eV": 6.36, "r2scan_rvv10_gap_without_spin_orbit_coupling_eV": 4.99, "spin_orbit_coupling_included": true, "bare_ionisation_energy_eV": 6.52, "bare_electron_affinity_eV": 0.17}, "film": {"formula": "ThP", "space_group": "Fm-3m", "lattice_lengths_A": [5.854, 5.854, 5.854], "face": "(100)", "cells_in_the_ending": 1, "outer_planes_before_relaxing": "ThP, ThP at 2.9 Å", "on_the_relaxed_bare_face": "each element's outermost atom lies at a depth of 0.0 Å for P and 0.2 Å for Th", "note": "The lattice lengths are the unstrained crystal's, and the bare levels the strained film's.", "bare_work_function_eV": 2.85}, "fit": "6 cells of ThP(100) on 2 of LaYO₃(100), with [001] along [001], in 99.6 Å² and 168 atoms; the film is strained by +0.2% and −3.4% in the plane and +0.5% along its normal", "values": {"electron_barrier_eV": 2.15, "hole_barrier_eV": 4.2, "work_of_separation_J_per_m2": 1.49, "shortest_distance_across_A": 2.21, "interface_dipole_eV": 0.53}, "standard_errors": {}, "definitions": {"electron_barrier_eV": "The substrate's conduction edge less the Fermi level.", "hole_barrier_eV": "The Fermi level less the substrate's valence edge.", "work_of_separation_J_per_m2": "The energy to part the interface into two relaxed slabs, with the film still strained.", "shortest_distance_across_A": "The shortest distance between an atom of the substrate and one of the film.", "interface_dipole_eV": "How far joining raises the film's levels against the substrate's, from where a common vacuum level puts them."}, "search": ["the learned potential PET-MAD, with D3's dispersion, relaxed 32 placings, and has a work of separation of 1.53 J/m² for this one", "LaYO₃ ends, before relaxing and in one cell of its face, in O₂, LaO at 0.8 Å, Y₂ at 1.2 Å, LaO at 1.5 Å", "ThP ends, before relaxing and in one cell of its face, in ThP, ThP at 2.9 Å"], "other_endings": [], "bonding": "shortest distance across 2.21 Å (Th–O, the film's atom first); contacts within 1.17 times their covalent radii and 0.7 Å of both atoms' shortest: Th–O 5.0 per nm² at 2.21–2.49 Å, P–Y 4.0 per nm² at 3.03–3.18 Å, P–La 3.0 per nm² at 3.10–3.59 Å, Th–La 1.0 per nm² at 3.71 Å", "structure": {"cell_A": [[5.868, 0.0, 0.0], [0.0, 16.974, 0.0], [0.0, 0.0, 40.96]], "symbols": "O O O La Y Y La O O O O O O La Y Y La O O O O O O La Y Y La O O O O O O La Y Y La O O O O O O La Y Y La O O O O O O La Y Y La O O O O O O La Y Y La O O O O O O La Y Y La O O O O O O La Y Y La O O O O O O La Y Y La O O O O O O La Y Y La O O O O O O La Y Y La O O O Th P Th P Th P Th P Th P Th P Th P Th P Th P Th P Th P Th P Th P Th P Th P Th P Th P Th P Th P Th P Th P Th P Th P Th P", "substrate_atoms": 120, "positions_from_the_learned_potential_A": [[5.12, 4.11, 6.5], [5.12, 0.13, 6.5], [2.28, 2.12, 6.97], [5.82, 6.36, 7.15], [3.1, 0.1, 7.36], [3.1, 4.14, 7.36], [0.06, 2.12, 7.46], [3.57, 6.36, 7.57], [1.27, 4.88, 8.53], [1.27, 7.86, 8.52], [4.01, 3.69, 9.24], [4.01, 0.55, 9.24], [0.77, 2.12, 9.91], [2.8, 6.37, 10.0], [0.03, 0.01, 10.32], [0.03, 4.23, 10.32], [3.02, 2.12, 10.68], [5.15, 6.37, 10.62], [1.81, 4.83, 11.52], [1.81, 7.9, 11.52], [4.74, 3.66, 12.2], [4.74, 0.59, 12.2], [2.17, 2.12, 13.02], [0.09, 6.37, 13.08], [2.93, 0.0, 13.38], [2.93, 4.24, 13.38], [5.77, 2.12, 13.68], [3.7, 6.37, 13.74], [1.13, 4.83, 14.56], [1.13, 7.9, 14.56], [4.06, 3.66, 15.24], [4.06, 0.59, 15.24], [0.76, 2.12, 16.05], [2.84, 6.37, 16.12], [0.0, 0.0, 16.42], [0.0, 4.24, 16.42], [3.03, 2.12, 16.72], [5.1, 6.37, 16.78], [1.81, 4.83, 17.6], [1.81, 7.9, 17.6], [4.74, 3.66, 18.28], [4.74, 0.59, 18.28], [2.29, 2.14, 19.22], [5.84, 6.5, 19.19], [2.97, 16.96, 19.43], [3.01, 4.25, 19.42], [5.81, 2.09, 19.64], [3.54, 6.4, 19.77], [1.9, 4.35, 21.37], [0.86, 8.27, 20.35], [4.64, 3.55, 21.06], [4.41, 0.79, 21.13], [0.81, 2.08, 23.19], [3.09, 6.38, 22.22], [5.82, 16.87, 22.56], [0.11, 4.34, 22.6], [3.16, 2.34, 22.46], [5.46, 6.32, 21.83], [3.92, 4.54, 23.51], [1.73, 8.0, 23.42], [5.12, 12.59, 6.5], [5.12, 8.62, 6.5], [2.28, 10.61, 6.97], [5.82, 14.85, 7.15], [3.1, 8.58, 7.36], [3.1, 12.63, 7.36], [0.06, 10.61, 7.46], [3.57, 14.85, 7.57], [1.27, 13.36, 8.53], [1.27, 16.34, 8.52], [4.01, 12.18, 9.24], [4.01, 9.03, 9.24], [0.77, 10.61, 9.91], [2.8, 14.85, 10.0], [0.03, 8.5, 10.32], [0.03, 12.72, 10.32], [3.02, 10.61, 10.68], [5.15, 14.85, 10.62], [1.81, 13.32, 11.52], [1.81, 16.39, 11.52], [4.74, 12.14, 12.2], [4.74, 9.07, 12.2], [2.17, 10.61, 13.02], [0.09, 14.85, 13.08], [2.93, 8.49, 13.38], [2.93, 12.73, 13.38], [5.77, 10.61, 13.68], [3.7, 14.85, 13.74], [1.13, 13.32, 14.56], [1.13, 16.39, 14.56], [4.06, 12.14, 15.24], [4.06, 9.07, 15.24], [0.76, 10.61, 16.05], [2.84, 14.85, 16.12], [0.0, 8.49, 16.42], [0.0, 12.73, 16.42], [3.03, 10.61, 16.72], [5.1, 14.85, 16.78], [1.81, 13.32, 17.6], [1.81, 16.39, 17.6], [4.74, 12.14, 18.28], [4.74, 9.07, 18.28], [2.25, 10.62, 19.08], [0.04, 14.82, 19.28], [2.89, 8.53, 19.43], [2.91, 12.72, 19.41], [0.01, 10.63, 19.64], [3.58, 14.83, 19.77], [0.91, 13.0, 20.42], [1.45, 16.53, 20.98], [3.74, 12.26, 21.51], [3.74, 8.9, 21.53], [0.48, 10.59, 22.09], [2.95, 14.8, 22.18], [5.76, 8.42, 22.33], [5.71, 12.78, 22.36], [2.65, 10.61, 22.78], [5.29, 14.84, 21.95], [1.71, 13.1, 23.44], [3.79, 16.55, 23.52], [1.26, 4.89, 34.25], [4.19, 4.89, 34.46], [4.19, 4.9, 31.44], [1.26, 4.9, 31.45], [1.22, 4.89, 28.53], [4.16, 4.89, 28.55], [4.06, 4.9, 25.69], [1.11, 4.89, 25.4], [1.26, 10.55, 34.25], [4.19, 10.55, 34.46], [4.19, 10.55, 31.44], [1.26, 10.55, 31.45], [1.34, 10.55, 28.59], [4.27, 10.55, 28.62], [4.46, 10.53, 25.91], [1.51, 10.54, 25.66], [4.19, 7.72, 34.25], [1.26, 7.72, 34.46], [1.26, 7.73, 31.44], [4.19, 7.73, 31.45], [4.26, 7.71, 28.54], [1.32, 7.71, 28.51], [1.46, 7.74, 25.6], [4.41, 7.79, 25.17], [1.26, 16.21, 34.25], [4.19, 16.21, 34.46], [4.19, 16.21, 31.44], [1.26, 16.21, 31.45], [1.2, 16.21, 28.54], [4.14, 16.21, 28.53], [4.0, 16.19, 25.65], [1.05, 16.2, 25.39], [4.19, 13.38, 34.25], [1.26, 13.38, 34.46], [1.26, 13.38, 31.44], [4.19, 13.38, 31.45], [4.25, 13.39, 28.54], [1.31, 13.38, 28.52], [1.44, 13.35, 25.62], [4.39, 13.29, 25.22], [4.19, 2.06, 34.25], [1.26, 2.06, 34.46], [1.26, 2.07, 31.44], [4.19, 2.07, 31.45], [4.09, 2.06, 28.57], [1.15, 2.06, 28.49], [1.0, 2.05, 25.58], [3.93, 2.07, 25.59]], "relaxed_positions_A": [[5.12, 4.11, 6.5], [5.12, 0.13, 6.5], [2.28, 2.12, 6.97], [5.82, 6.36, 7.15], [3.1, 0.1, 7.36], [3.1, 4.14, 7.36], [0.06, 2.12, 7.46], [3.57, 6.36, 7.57], [1.27, 4.88, 8.53], [1.27, 7.86, 8.52], [4.01, 3.69, 9.24], [4.01, 0.55, 9.24], [0.77, 2.12, 9.91], [2.8, 6.37, 10.0], [0.03, 0.01, 10.32], [0.03, 4.23, 10.32], [3.02, 2.12, 10.68], [5.15, 6.37, 10.62], [1.81, 4.83, 11.52], [1.81, 7.9, 11.52], [4.74, 3.66, 12.2], [4.74, 0.59, 12.2], [2.17, 2.12, 13.02], [0.09, 6.37, 13.08], [2.93, 0.0, 13.38], [2.93, 4.24, 13.38], [5.77, 2.12, 13.68], [3.7, 6.37, 13.74], [1.13, 4.83, 14.56], [1.13, 7.9, 14.56], [4.06, 3.66, 15.24], [4.06, 0.59, 15.24], [0.76, 2.12, 16.05], [2.84, 6.37, 16.12], [0.0, 0.0, 16.42], [0.0, 4.24, 16.42], [3.03, 2.12, 16.72], [5.1, 6.37, 16.78], [1.81, 4.83, 17.6], [1.81, 7.9, 17.6], [4.74, 3.66, 18.28], [4.74, 0.59, 18.28], [2.28, 2.13, 19.15], [5.85, 6.5, 19.26], [2.97, 16.98, 19.44], [3.02, 4.24, 19.44], [5.81, 2.09, 19.67], [3.53, 6.4, 19.75], [1.87, 4.38, 21.33], [0.88, 8.29, 20.38], [4.62, 3.55, 21.05], [4.4, 0.78, 21.11], [0.82, 2.08, 23.14], [3.07, 6.38, 22.22], [5.82, 16.88, 22.57], [0.1, 4.34, 22.61], [3.18, 2.32, 22.55], [5.46, 6.32, 21.8], [3.93, 4.54, 23.49], [1.76, 8.03, 23.4], [5.12, 12.59, 6.5], [5.12, 8.62, 6.5], [2.28, 10.61, 6.97], [5.82, 14.85, 7.15], [3.1, 8.58, 7.36], [3.1, 12.63, 7.36], [0.06, 10.61, 7.46], [3.57, 14.85, 7.57], [1.27, 13.36, 8.53], [1.27, 16.34, 8.52], [4.01, 12.18, 9.24], [4.01, 9.03, 9.24], [0.77, 10.61, 9.91], [2.8, 14.85, 10.0], [0.03, 8.5, 10.32], [0.03, 12.72, 10.32], [3.02, 10.61, 10.68], [5.15, 14.85, 10.62], [1.81, 13.32, 11.52], [1.81, 16.39, 11.52], [4.74, 12.14, 12.2], [4.74, 9.07, 12.2], [2.17, 10.61, 13.02], [0.09, 14.85, 13.08], [2.93, 8.49, 13.38], [2.93, 12.73, 13.38], [5.77, 10.61, 13.68], [3.7, 14.85, 13.74], [1.13, 13.32, 14.56], [1.13, 16.39, 14.56], [4.06, 12.14, 15.24], [4.06, 9.07, 15.24], [0.76, 10.61, 16.05], [2.84, 14.85, 16.12], [0.0, 8.49, 16.42], [0.0, 12.73, 16.42], [3.03, 10.61, 16.72], [5.1, 14.85, 16.78], [1.81, 13.32, 17.6], [1.81, 16.39, 17.6], [4.74, 12.14, 18.28], [4.74, 9.07, 18.28], [2.22, 10.62, 19.07], [0.04, 14.84, 19.35], [2.89, 8.53, 19.44], [2.91, 12.72, 19.42], [-0.02, 10.63, 19.7], [3.57, 14.84, 19.74], [0.93, 13.01, 20.45], [1.4, 16.53, 20.92], [3.78, 12.25, 21.46], [3.78, 8.92, 21.48], [0.4, 10.6, 22.14], [2.94, 14.79, 22.18], [5.75, 8.41, 22.38], [5.71, 12.79, 22.41], [2.62, 10.61, 22.75], [5.29, 14.85, 21.91], [1.74, 13.11, 23.42], [3.79, 16.59, 23.47], [1.28, 4.89, 34.3], [4.21, 4.89, 34.5], [4.21, 4.9, 31.49], [1.28, 4.9, 31.5], [1.24, 4.91, 28.54], [4.18, 4.9, 28.59], [4.08, 4.91, 25.68], [1.14, 4.9, 25.4], [1.28, 10.55, 34.3], [4.21, 10.55, 34.5], [4.21, 10.56, 31.49], [1.28, 10.56, 31.5], [1.39, 10.56, 28.6], [4.31, 10.56, 28.65], [4.57, 10.55, 25.9], [1.63, 10.56, 25.68], [4.21, 7.72, 34.3], [1.28, 7.72, 34.5], [1.28, 7.73, 31.49], [4.21, 7.73, 31.5], [4.27, 7.72, 28.56], [1.33, 7.73, 28.56], [1.51, 7.75, 25.61], [4.46, 7.78, 25.22], [1.28, 16.21, 34.3], [4.21, 16.21, 34.5], [4.21, 16.22, 31.49], [1.28, 16.22, 31.5], [1.22, 16.21, 28.54], [4.16, 16.22, 28.58], [4.01, 16.22, 25.64], [1.06, 16.21, 25.39], [4.21, 13.38, 34.3], [1.28, 13.38, 34.5], [1.28, 13.39, 31.49], [4.21, 13.39, 31.5], [4.26, 13.39, 28.56], [1.32, 13.39, 28.57], [1.49, 13.37, 25.63], [4.44, 13.33, 25.28], [4.21, 2.06, 34.3], [1.28, 2.07, 34.5], [1.28, 2.07, 31.49], [4.21, 2.07, 31.5], [4.11, 2.07, 28.59], [1.18, 2.07, 28.54], [0.98, 2.07, 25.62], [3.92, 2.08, 25.62]], "largest_force_eV_per_A": 0.035}, "notes_on_the_results": {"warnings": ["The joined cell has rearranged, moving an atom of O in LaYO₃ by 2.1 Å, and another search could end elsewhere."]}, "run_times": ["structure search with the learned potential PET-MAD and D3 (168 atoms): 210 s on 16 vCPUs (Intel Xeon).", "r²SCAN+rVV10 potentials and edges of a bulk crystal in our DFT code (20 atoms): 8 s on 16 vCPUs (AMD EPYC).", "HSE06 band edges of a bulk crystal in our DFT code (20 atoms): 29 s on 60 vCPUs (AMD EPYC).", "r²SCAN+rVV10 relaxation of a slab in our DFT code, 3 runs (48 to 168 atoms): 90 to 1,830 s each on 16 vCPUs (AMD EPYC, Intel Xeon).", "r²SCAN+rVV10 single point of a slab in our DFT code, 3 runs (48 to 168 atoms): 60 to 412 s each on 16 vCPUs (AMD EPYC, Intel Xeon)."]}